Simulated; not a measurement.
{"material": "Imm2 Cu₂GeTe₃(010) on I4mm Pb₂ZrTiO₆(100) [perovskite (110)]", "family": "metals on semiconductors and insulators", "design": {"substrate": "Pb2ZrTiO6", "film": "Cu2GeTe3", "fit": 1}, "method": "One abrupt interface between two stoichiometric slabs in vacuum, at 0 K, with the film strained to the substrate. Indices are on the axes of each space group's standard setting. Each crystal was relaxed beforehand in r²SCAN+rVV10 in VASP. The learned potential PET-MAD ranked its faces and endings, and with D3 chose the arrangement, and but for magnetic metals and some other magnets set the film's thinning and inner displacements and each slab's far face, which DFT holds as they are. r²SCAN+rVV10 in our DFT code (PAW, 480 eV, dipole correction) relaxed up to 6 Å on each side of the interface, and the same atoms of each slab alone, for up to three pairs of endings. The values are those of the pair with the highest work of separation less the cost of its two cuts, which is the potential's less what the bare slabs gain in DFT. That pair's bare substrate is then looked up in a table, made once beforehand, of the slabs that this library's calculations relaxed for the same cut of that face. The lowest in the same cell and on the same k-mesh is taken, unless one on another mesh, or in a smaller cell that tiles this one, is clearly lower. Any with more paired anions is passed over. The table's slab is run as it stands, in this cell and on this k-mesh, and here it's 0.27 J/m² lower than the search's own. So the work of separation, the substrate's bare levels and the dipole are that slab's. The bare film is the search's own, and may not be its lowest. The film is then joined to that slab again, as it is wherever under 0.5 J/m² of work is left. On that build the new cell ends 0.05 J/m² below the first, so it's reported, and its positions from the learned potential are that placing's. The single points of both bare slabs are then that build's too, as are the bulk runs that line the slabs up. HSE06's edges are from an earlier build, and keep the places that they have there against the middle of r²SCAN+rVV10's gap. Band edges are those of the unstrained bulk crystals in HSE06, plus any spin–orbit shift, lined up by the atoms' potentials in each slab's middle, and followed to the interface along any field there. The spin–orbit shifts of Pb₂ZrTiO₆ are HSE06's own, on that build. They're how far the whole zone's edges move, against the mean potential, when the coupling is turned on.", "check_against_measurements": {"summary": "The barriers were compared with published measurements on 249 pairs, whatever face was measured and with a pair's two barriers related by its measured gap, and were 0.45 eV off for electrons and 0.53 for holes (root mean square), with the largest misses on wide gaps. Their differences between two substrates under one metal beat predicting none, though for electrons only narrowly without the gaps of over 5 eV, but those between two metals on one substrate didn't: they were 0.44 eV off against 0.38, though 70% of those measured at 0.2 eV or more had the right sign. The works were compared with those of 62 pairs, mostly from liquid drops on ceramics or glass and then raised by 28% (the median by which the solid metals' calculated surface energies exceed their liquids' measured surface tensions), and were 0.76 J/m² too high on average, most of all on nitrides, SiC and diamond, and their differences were worse than predicting none (1.04 against 0.54 J/m²). The dipole is unchecked. Where two metals' barriers were calculated to differ by 0.65 eV or more, the measured difference was typically a third of that, so a ranking of metals is the calculation's, and may not hold in real contacts. The 25 electron barriers that were calculated at 0.6 eV or less, with 1.5 eV or more for holes, were 0.5 eV too low on average. About a fifth of the library was added after this comparison: most of its magnets, ordered alloys and semimetals, every crystal of over 24 atoms, and those with Pr, Nd or a noble gas. Eleven electron barriers with those metals, seven of them Cr's, were then 0.77 eV off, or 0.43 without Cr on BN, which was 2.2 eV too low. Three more were stopped unfinished.", "properties": {"electron barrier": {"bar": "missed, with an error in a change of substrate of 0.63 eV, against a bar of 0.40 and 1.31 for predicting no change", "least_change_taken_as_resolved": "0.65 eV"}, "hole barrier": {"bar": "missed, with an error in a change of substrate of 0.80 eV, against a bar of 0.40 and 1.71 for predicting no change", "least_change_taken_as_resolved": "0.8 eV"}}, "failed": {"a barrier's change between two metals on one substrate": "an error of 0.44 eV, against a bar of 0.40 and 0.38 for predicting no change", "work of separation": "an error in a change of 1.04 J/m², against a bar of 0.45 and 0.54 for predicting no change"}}, "known_limit": "Against measurements of liquid metals on crystals with a gap, this method's works of separation did worse than predicting no change. They are those of ideal, clean faces, and can be many times the measured ones, above all on diamond, SiC and nitrides. Our DFT code often warns that a k-mesh, which is shifted off Γ, lacks the crystal's symmetry. For 107 bulk crystals with that warning, the HSE06 gaps were within 0.1 eV of VASP's. Its effect on the slabs is untested.", "warnings": ["Pb₂ZrTiO₆ is a small ordered cell, which stands for a crystal whose mixed atoms are usually disordered. Its gap and band edges may differ from a random one's by a few tenths of an eV.", "Nothing tests how far the two crystals would react in time, or whether this interface could be grown. Other faces, endings or oxygen contents can give very different values."], "caution": "Some of these results are doubtful; see the notes after them.", "substrate": {"formula": "Pb2ZrTiO6", "space_group": "I4mm", "lattice_lengths_A": [5.683, 5.683, 8.287], "face": "(100)", "cells_in_the_ending": 1, "outer_planes_before_relaxing": "O₂, Pb₂ZrTiO₂ at 1.5 Å, O₄ at 2.9 Å (the cut goes through a plane of O₄, and leaves it partly filled, with O₂)", "on_the_relaxed_bare_face": "each element's outermost atom lies at a depth of 0.0 Å for Pb, 0.5 Å for O, 1.9 Å for Zr and 2.3 Å for Ti", "hse06_gap_eV": 3.11, "r2scan_rvv10_gap_without_spin_orbit_coupling_eV": 2.58, "spin_orbit_coupling_included": true, "bare_ionisation_energy_eV": 5.45, "bare_electron_affinity_eV": 2.34}, "film": {"formula": "Cu2GeTe3", "space_group": "Imm2", "lattice_lengths_A": [4.28, 12.592, 5.886], "face": "(010)", "cells_in_the_ending": 1, "outer_planes_before_relaxing": "CuTe, GeTe at 2.2 Å", "on_the_relaxed_bare_face": "each element's outermost atom lies at a depth of 0.0 Å for Te, 0.7 Å for Cu and 2.3 Å for Ge", "note": "The lattice lengths are the unstrained crystal's, and the bare levels the strained film's.", "bare_work_function_eV": 4.45}, "fit": "2 cells of Cu₂GeTe₃(010) on 1 of Pb₂ZrTiO₆(100), in 47.1 Å² and 94 atoms; the film is strained by −3.2% and −3.5% in the plane and +3.0% along its normal", "values": {"electron_barrier_eV": 1.52, "hole_barrier_eV": 1.59, "work_of_separation_J_per_m2": 0.36, "shortest_distance_across_A": 2.9, "interface_dipole_eV": 0.6}, "standard_errors": {"electron_barrier_eV": 0.38, "hole_barrier_eV": 0.38, "work_of_separation_J_per_m2": 0.03, "shortest_distance_across_A": 0.48, "interface_dipole_eV": 0.38}, "definitions": {"electron_barrier_eV": "The substrate's conduction edge less the Fermi level.", "hole_barrier_eV": "The Fermi level less the substrate's valence edge.", "work_of_separation_J_per_m2": "The energy to part the interface into two relaxed slabs, with the film still strained.", "shortest_distance_across_A": "The shortest distance between an atom of the substrate and one of the film.", "interface_dipole_eV": "How far joining raises the film's levels against the substrate's, from where a common vacuum level puts them.", "standard_errors": "Rough allowances for tied endings or joined cells, a field in a slab, charge in r²SCAN's bands or a semimetal's gap on the k-mesh. They aren't statistical, and leave out the method's own error."}, "search": ["the learned potential PET-MAD, with D3's dispersion, relaxed 32 placings, and has a work of separation of 0.60 J/m² for the first joined cell, against its own bare slabs", "Pb₂ZrTiO₆ ends, before relaxing and in one cell of its face, in O₂, Pb₂ZrTiO₂ at 1.5 Å, O₄ at 2.9 Å (the cut goes through a plane of O₄, and leaves it partly filled, with O₂)", "Cu₂GeTe₃ ends, before relaxing and in one cell of its face, in CuTe, GeTe at 2.2 Å", "Pb₂ZrTiO₆'s indices are on its ordered cell's axes, and its (100) is the (110) face of its parent perovskite"], "other_endings": [], "bonding": "shortest distance across 2.90 Å (Te–O, the film's atom first); contacts within 1.17 times their covalent radii and 0.7 Å of both atoms' shortest: Cu–Pb 2.1 per nm² at 2.94 Å", "structure": {"cell_A": [[5.683, 0.0, 0.0], [0.0, 8.287, 0.0], [0.0, 0.0, 48.0]], "symbols": "O O Pb Pb Zr Ti O O O O O O Pb Pb Zr Ti O O O O O O Pb Pb Zr Ti O O O O O O Pb Pb Zr Ti O O O O O O Pb Pb Zr Ti O O O O O O Pb Pb Zr Ti O O O O O O Pb Pb Zr Ti O O O O Te Cu Ge Te Cu Te Te Cu Ge Te Cu Te Te Cu Ge Te Cu Te Te Cu Ge Te Cu Te", "substrate_atoms": 70, "positions_from_the_learned_potential_A": [[1.81, 6.65, 7.37], [4.35, 2.4, 7.33], [2.78, 0.2, 8.33], [3.12, 4.22, 8.05], [0.25, 6.49, 8.51], [5.59, 2.33, 8.6], [5.48, 4.53, 8.46], [0.29, 0.46, 8.56], [4.58, 2.46, 10.09], [1.73, 2.71, 9.45], [1.28, 6.54, 10.14], [4.04, 6.8, 9.71], [5.59, 4.3, 11.39], [0.16, 0.11, 11.34], [2.81, 2.4, 11.2], [2.92, 6.5, 11.19], [2.65, 0.43, 11.17], [3.03, 4.66, 11.27], [1.46, 6.78, 12.65], [4.22, 6.78, 12.65], [4.3, 2.64, 12.73], [1.38, 2.64, 12.73], [2.84, 0.07, 14.11], [2.84, 4.21, 14.11], [0.0, 6.49, 14.11], [0.0, 2.36, 14.11], [0.0, 4.54, 14.11], [0.0, 0.53, 14.11], [4.3, 2.64, 15.49], [1.38, 2.64, 15.49], [1.46, 6.78, 15.57], [4.22, 6.78, 15.57], [0.0, 4.21, 16.95], [0.0, 0.07, 16.95], [2.84, 2.35, 16.95], [2.84, 6.51, 16.95], [2.84, 0.39, 16.95], [2.84, 4.67, 16.95], [1.46, 6.78, 18.33], [4.22, 6.78, 18.33], [4.3, 2.64, 18.41], [1.38, 2.64, 18.41], [2.84, 0.07, 19.79], [2.84, 4.21, 19.79], [0.0, 6.49, 19.79], [0.0, 2.36, 19.79], [0.0, 4.54, 19.79], [0.0, 0.53, 19.79], [4.3, 2.64, 21.17], [1.38, 2.64, 21.17], [1.33, 6.73, 21.35], [4.1, 6.73, 21.17], [0.22, 4.32, 22.36], [0.15, 8.26, 22.73], [2.91, 2.34, 22.68], [2.91, 6.47, 22.7], [2.77, 0.37, 22.65], [2.71, 4.67, 22.55], [1.43, 6.74, 24.17], [4.34, 6.64, 23.92], [4.1, 2.62, 24.32], [1.18, 2.55, 23.82], [2.45, 8.1, 25.72], [2.21, 4.91, 27.5], [5.48, 6.06, 25.58], [5.68, 2.46, 25.16], [0.38, 4.16, 25.99], [1.07, 6.7, 27.0], [0.21, 0.82, 25.79], [3.77, 6.06, 26.56], [2.19, 0.94, 40.67], [3.39, 3.01, 39.96], [1.13, 0.94, 38.33], [5.14, 3.01, 38.21], [3.82, 3.01, 36.07], [2.42, 0.94, 36.05], [5.25, 3.01, 33.97], [0.95, 0.94, 34.0], [3.96, 3.01, 31.7], [2.27, 0.94, 31.85], [0.56, 0.94, 30.08], [5.05, 7.16, 29.36], [2.19, 5.08, 40.67], [3.39, 7.16, 39.96], [1.13, 5.08, 38.33], [5.14, 7.16, 38.21], [3.82, 7.16, 36.07], [2.42, 5.08, 36.05], [5.25, 7.16, 33.97], [0.95, 5.08, 34.0], [3.96, 7.15, 31.7], [2.27, 5.08, 31.85], [0.56, 5.08, 30.08], [5.05, 3.01, 29.36]], "relaxed_positions_A": [[1.81, 6.65, 7.37], [4.35, 2.4, 7.33], [2.78, 0.2, 8.33], [3.12, 4.22, 8.05], [0.25, 6.49, 8.51], [5.59, 2.33, 8.6], [5.48, 4.53, 8.46], [0.29, 0.46, 8.56], [4.58, 2.46, 10.09], [1.73, 2.71, 9.45], [1.28, 6.54, 10.14], [4.04, 6.8, 9.71], [5.59, 4.3, 11.39], [0.16, 0.11, 11.34], [2.81, 2.4, 11.2], [2.92, 6.5, 11.19], [2.65, 0.43, 11.17], [3.03, 4.66, 11.27], [1.46, 6.78, 12.65], [4.22, 6.78, 12.65], [4.3, 2.64, 12.73], [1.38, 2.64, 12.73], [2.84, 0.07, 14.11], [2.84, 4.21, 14.11], [0.0, 6.49, 14.11], [0.0, 2.36, 14.11], [0.0, 4.54, 14.11], [0.0, 0.53, 14.11], [4.3, 2.64, 15.49], [1.38, 2.64, 15.49], [1.46, 6.78, 15.57], [4.22, 6.78, 15.57], [0.0, 4.21, 16.95], [0.0, 0.07, 16.95], [2.84, 2.35, 16.95], [2.84, 6.51, 16.95], [2.84, 0.39, 16.95], [2.84, 4.67, 16.95], [1.46, 6.78, 18.33], [4.22, 6.78, 18.33], [4.3, 2.64, 18.41], [1.38, 2.64, 18.41], [2.84, 0.07, 19.79], [2.84, 4.21, 19.79], [0.0, 6.49, 19.79], [0.0, 2.36, 19.79], [0.0, 4.54, 19.79], [0.0, 0.53, 19.79], [4.3, 2.64, 21.17], [1.38, 2.64, 21.17], [1.33, 6.73, 21.36], [4.09, 6.73, 21.16], [0.22, 4.31, 22.35], [0.15, 8.28, 22.71], [2.91, 2.34, 22.69], [2.91, 6.48, 22.69], [2.77, 0.38, 22.65], [2.71, 4.67, 22.55], [1.44, 6.77, 24.17], [4.36, 6.65, 23.88], [4.11, 2.63, 24.31], [1.19, 2.54, 23.83], [2.44, 8.14, 25.73], [2.23, 4.98, 27.57], [5.49, 6.05, 25.54], [5.68, 2.48, 25.17], [0.4, 4.17, 26.0], [1.03, 6.75, 26.99], [0.22, 0.88, 25.86], [3.75, 6.07, 26.48], [2.17, 0.92, 40.66], [3.36, 2.99, 39.96], [1.1, 0.92, 38.32], [5.12, 2.99, 38.21], [3.79, 2.99, 36.06], [2.39, 0.92, 36.05], [5.23, 3.0, 33.97], [0.92, 0.92, 33.99], [3.95, 2.98, 31.7], [2.27, 0.91, 31.86], [0.6, 0.9, 30.06], [5.08, 7.13, 29.36], [2.17, 5.06, 40.66], [3.36, 7.14, 39.96], [1.1, 5.06, 38.32], [5.12, 7.14, 38.21], [3.79, 7.14, 36.06], [2.39, 5.06, 36.05], [5.23, 7.13, 33.98], [0.94, 5.07, 33.98], [3.98, 7.15, 31.69], [2.27, 5.06, 31.84], [0.59, 5.03, 30.01], [5.05, 2.95, 29.35]], "largest_force_eV_per_A": 0.062}, "notes_on_the_results": {"warnings": ["Pb₂ZrTiO₆'s bare levels, and so the dipole, are those of its partly filled plane, and may be far from a real surface's. So may the line-up, where the crystals hardly bond.", "The joined cell has rearranged, moving an atom of O in Pb₂ZrTiO₆ by 2.9 Å, and another search could end elsewhere.", "Alone, the slab of Pb₂ZrTiO₆ has rearranged, moving an atom of O by 2.9 Å, much as in the joined cell. Its bare levels are that slab's, and the work is measured against it.", "The two joined cells are within 0.1 J/m² of each other, so either may form. The standard errors allow half of the differences between their values.", "The comparison with measurements had each search's own bare slabs and joined cell, so it doesn't test a work that is found this way.", "The comparison with measurements had no search of the whole zone, and took every spin–orbit shift from r²SCAN, so it doesn't test how the edges of Pb₂ZrTiO₆ are found here."]}, "run_times": ["structure search with the learned potential PET-MAD and D3 (94 atoms): 220 s on 16 vCPUs (Intel Xeon).", "r²SCAN+rVV10 potentials and edges of a bulk crystal in our DFT code (10 atoms): 7 s on 16 vCPUs (AMD EPYC).", "HSE06 band edges of a bulk crystal in our DFT code (10 atoms): 39 s on 16 vCPUs (Intel Xeon).", "r²SCAN+rVV10 relaxation of a slab in our DFT code, 3 runs (24 to 94 atoms): 43 to 291 s each on 16 vCPUs (Intel Xeon).", "r²SCAN+rVV10 single point of a slab in our DFT code, 3 runs (24 to 94 atoms): 38 to 362 s each on 16 vCPUs (Intel Xeon).", "r²SCAN+rVV10 single point of the table's slab in our DFT code (70 atoms): 130 s on 16 vCPUs (Intel Xeon).", "r²SCAN+rVV10 single point of a slab in our DFT code, 3 runs (70 to 94 atoms): 149 to 414 s each on 16 vCPUs (Intel Xeon).", "r²SCAN+rVV10 single point of a slab in our DFT code (24 atoms): 29 s on 8 vCPUs (AMD EPYC).", "potentials and band edges of a bulk crystal in our DFT code, in r²SCAN+rVV10 (10 atoms): 8 s on 16 vCPUs (Intel Xeon).", "search of a film's placings with the learned potential PET-MAD and D3 (94 atoms): 113 s on 16 vCPUs (Intel Xeon).", "r²SCAN+rVV10 relaxation of a slab in our DFT code (94 atoms): 187 s on 16 vCPUs (Intel Xeon).", "HSE06 band edges of Pb₂ZrTiO₆, at listed points and over the zone, in our DFT code (10 atoms): 21 s on 16 vCPUs (AMD EPYC).", "HSE06 band edges of Pb₂ZrTiO₆ over the zone, without and with spin–orbit coupling, each started from r²SCAN, in our DFT code (10 atoms): 351 s on 16 vCPUs (Intel Xeon)."]}